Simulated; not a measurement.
{"material": "I4/mcm Cr₅B₃(001) on P4/nmm SnO(001)", "family": "metals on semiconductors and insulators", "design": {"substrate": "SnO", "film": "Cr5B3", "fit": 1}, "method": "One abrupt interface between two stoichiometric slabs in vacuum, at 0 K, with the film strained to the substrate. Indices are on the axes of each space group's standard setting. Each crystal was relaxed beforehand in r²SCAN+rVV10 in VASP. The learned potential PET-MAD ranked its faces and endings, and with D3 chose the arrangement, and but for magnetic metals and some other magnets set the film's thinning and inner displacements and each slab's far face, which DFT holds as they are. r²SCAN+rVV10 in our DFT code (PAW, 480 eV, dipole correction) relaxed up to 6 Å on each side of the interface, and the same atoms of each slab alone, for up to three pairs of endings. The values are those of the pair with the highest work of separation less the cost of its two cuts, which is the potential's less what the bare slabs gain in DFT. Band edges are those of the unstrained bulk crystals in HSE06, plus any spin–orbit shift from r²SCAN in VASP, lined up by the atoms' potentials in each slab's middle, and followed to the interface along any field there.", "check_against_measurements": {"summary": "The barriers were compared with published measurements on 249 pairs, whatever face was measured and with a pair's two barriers related by its measured gap, and were 0.45 eV off for electrons and 0.53 for holes (root mean square), with the largest misses on wide gaps. Their differences between two substrates under one metal beat predicting none, though for electrons only narrowly without the gaps of over 5 eV, but those between two metals on one substrate didn't: they were 0.44 eV off against 0.38, though 70% of those measured at 0.2 eV or more had the right sign. The works were compared with those of 62 pairs, mostly from liquid drops on ceramics or glass and then raised by 28% (the median by which the solid metals' calculated surface energies exceed their liquids' measured surface tensions), and were 0.76 J/m² too high on average, most of all on nitrides, SiC and diamond, and their differences were worse than predicting none (1.04 against 0.54 J/m²). The dipole is unchecked. Where two metals' barriers were calculated to differ by 0.65 eV or more, the measured difference was typically a third of that, so a ranking of metals is the calculation's, and may not hold in real contacts. The 25 electron barriers that were calculated at 0.6 eV or less, with 1.5 eV or more for holes, were 0.5 eV too low on average. About a fifth of the library was added after this comparison: most of its magnets, ordered alloys and semimetals, every crystal of over 24 atoms, and those with Pr, Nd or a noble gas. Eleven electron barriers with those metals, seven of them Cr's, were then 0.77 eV off, or 0.43 without Cr on BN, which was 2.2 eV too low. Three more were stopped unfinished.", "properties": {"electron barrier": {"bar": "missed, with an error in a change of substrate of 0.63 eV, against a bar of 0.40 and 1.31 for predicting no change", "least_change_taken_as_resolved": "0.65 eV"}, "hole barrier": {"bar": "missed, with an error in a change of substrate of 0.80 eV, against a bar of 0.40 and 1.71 for predicting no change", "least_change_taken_as_resolved": "0.8 eV"}}, "failed": {"a barrier's change between two metals on one substrate": "an error of 0.44 eV, against a bar of 0.40 and 0.38 for predicting no change", "work of separation": "an error in a change of 1.04 J/m², against a bar of 0.45 and 0.54 for predicting no change"}}, "known_limit": "Against measurements of liquid metals on crystals with a gap, this method's works of separation did worse than predicting no change. They are those of ideal, clean faces, and can be many times the measured ones, above all on diamond, SiC and nitrides.", "warnings": ["Nothing tests how far the two crystals would react in time, or whether this interface could be grown. Other faces, endings or oxygen contents can give very different values."], "caution": "Some of these results are doubtful; see the notes after them.", "substrate": {"formula": "SnO", "space_group": "P4/nmm", "lattice_lengths_A": [3.797, 3.797, 4.771], "face": "(001)", "cells_in_the_ending": 1, "outer_planes_before_relaxing": "Sn, O₂ at 1.2 Å, Sn at 2.3 Å", "on_the_relaxed_bare_face": "each element's outermost atom lies at a depth of 0.0 Å for Sn and 1.2 Å for O", "hse06_gap_eV": 0.24, "r2scan_rvv10_gap_without_spin_orbit_coupling_eV": -0.01, "spin_orbit_coupling_included": true, "bare_ionisation_energy_eV": 4.37, "bare_electron_affinity_eV": 4.13}, "film": {"formula": "Cr5B3", "space_group": "I4/mcm", "lattice_lengths_A": [5.404, 5.404, 9.836], "face": "(001)", "cells_in_the_ending": 1, "outer_planes_before_relaxing": "B₂, Cr₄ at 1.0 Å, Cr₂B₄ at 2.5 Å", "on_the_relaxed_bare_face": "each element's outermost atom lies at a depth of 0.0 Å for B and 0.7 Å for Cr", "note": "The lattice lengths are the unstrained crystal's, and the bare levels the strained film's.", "bare_work_function_eV": 5.45}, "fit": "1 cell of Cr₅B₃(001) on 2 of SnO(001), with [010] along [110], in 28.8 Å² and 88 atoms; the film is strained by −0.6% and −0.6% in the plane and +0.5% along its normal", "values": {"electron_barrier_eV": 0.27, "hole_barrier_eV": -0.03, "work_of_separation_J_per_m2": 1.72, "shortest_distance_across_A": 2.61, "interface_dipole_eV": 1.05}, "standard_errors": {"electron_barrier_eV": 0.2, "hole_barrier_eV": 0.2, "interface_dipole_eV": 0.2}, "definitions": {"electron_barrier_eV": "The substrate's conduction edge less the Fermi level.", "hole_barrier_eV": "The Fermi level less the substrate's valence edge.", "work_of_separation_J_per_m2": "The energy to part the interface into two relaxed slabs, with the film still strained.", "shortest_distance_across_A": "The shortest distance between an atom of the substrate and one of the film.", "interface_dipole_eV": "How far joining raises the film's levels against the substrate's, from where a common vacuum level puts them.", "standard_errors": "Rough allowances for tied endings, a field in a slab, charge in r²SCAN's bands or a semimetal's gap on the k-mesh. They aren't statistical, and leave out the method's own error."}, "search": ["the learned potential PET-MAD, with D3's dispersion, relaxed 30 placings of 3 pairs of endings, and has a work of separation of 1.79 J/m² for this one", "SnO ends, before relaxing and in one cell of its face, in Sn, O₂ at 1.2 Å, Sn at 2.3 Å", "Cr₅B₃ ends, before relaxing and in one cell of its face, in B₂, Cr₄ at 1.0 Å, Cr₂B₄ at 2.5 Å"], "other_endings": ["in the same DFT with Cr₅B₃ ending in Cr₄, Cr₂B₄ at 1.4 Å, Cr₄ at 2.9 Å, which ranks 0.06 J/m² behind: electron barrier −0.11 eV, hole barrier 0.35 eV, dipole +0.41 eV and work of separation 1.69 J/m², with a bare work function of 4.43 eV for Cr₅B₃ and Cr–Sn nearest across (its joined cell's furthest atom, of O, moved 0.16 Å; less sure, for charge in r²SCAN's own bands and a negative barrier)", "in the same DFT with Cr₅B₃ ending in B, Cr₄ at 1.0 Å, Cr₂B₄ at 2.5 Å (the cut goes through a plane of B₂, and leaves it partly filled, with B), which ranks 0.16 J/m² behind: electron barrier −0.01 eV, hole barrier 0.26 eV, dipole +0.85 eV and work of separation 1.63 J/m², with a bare work function of 4.96 eV for Cr₅B₃ and Cr–Sn nearest across (its joined cell's furthest atom, of B, moved 0.31 Å; less sure, for charge in r²SCAN's own bands and a negative barrier)"], "bonding": "shortest distance across 2.61 Å (Cr–Sn, the film's atom first); contacts within 1.17 times their covalent radii and 0.7 Å of both atoms' shortest: Cr–Sn 17.3 per nm² at 2.61–3.23 Å", "structure": {"cell_A": [[3.797, 3.797, 0.0], [-3.797, 3.797, 0.0], [0.0, 0.0, 50.4]], "symbols": "Sn O O Sn Sn O O Sn Sn O O Sn Sn O O Sn Sn O O Sn Sn O O Sn Sn O O Sn Sn O O Sn Sn O O Sn Sn O O Sn Cr Cr Cr Cr Cr Cr B B B B Cr Cr Cr Cr B B Cr Cr Cr Cr Cr Cr B B B B Cr Cr Cr Cr B B Cr Cr Cr Cr Cr Cr B B B B Cr Cr Cr Cr B B", "substrate_atoms": 40, "positions_from_the_learned_potential_A": [[-0.0, 1.9, 6.86], [3.79, 3.8, 8.02], [1.89, 1.9, 8.02], [-1.9, 3.8, 9.17], [0.0, 1.9, 11.76], [0.0, 0.0, 12.92], [1.9, 1.9, 12.92], [-1.9, 3.8, 14.07], [0.0, 1.9, 16.53], [0.0, 0.0, 17.69], [1.9, 1.9, 17.69], [-1.9, 3.8, 18.84], [0.0, 1.9, 21.31], [0.0, 0.0, 22.46], [1.9, 1.9, 22.46], [-1.9, 3.8, 23.61], [-0.0, 1.89, 26.19], [3.71, 3.79, 27.36], [-1.9, 5.6, 27.34], [-1.91, 3.78, 28.48], [-0.0, 5.7, 6.86], [-0.01, 3.8, 8.02], [1.89, 5.7, 8.02], [1.89, 3.8, 9.17], [-0.0, 5.7, 11.76], [0.0, 3.8, 12.92], [-1.9, 1.9, 12.92], [1.9, 3.8, 14.07], [-0.0, 5.7, 16.53], [0.0, 3.8, 17.69], [-1.9, 1.9, 17.69], [1.9, 3.8, 18.84], [-0.0, 5.7, 21.31], [0.0, 3.8, 22.46], [-1.9, 1.9, 22.46], [1.9, 3.8, 23.61], [-0.0, 5.68, 26.19], [0.09, 3.78, 27.31], [-1.9, 1.97, 27.33], [1.88, 3.78, 28.48], [-0.7, 3.77, 43.54], [1.79, 5.07, 43.54], [-3.31, 3.76, 43.54], [1.79, 2.45, 43.54], [-0.11, 5.66, 42.26], [-0.11, 1.86, 42.26], [2.67, 3.76, 42.18], [0.91, 3.76, 42.18], [-2.01, 4.65, 42.17], [-2.01, 2.88, 42.18], [-3.31, 3.76, 40.71], [1.79, 2.46, 40.71], [-0.7, 3.76, 40.71], [1.79, 5.07, 40.71], [-0.11, 5.66, 39.69], [-0.11, 1.86, 39.69], [3.09, 3.76, 38.68], [-2.01, 5.06, 38.68], [0.49, 3.76, 38.68], [-2.01, 2.46, 38.68], [-0.11, 1.86, 37.23], [-0.11, 5.66, 37.23], [-1.11, 3.76, 37.23], [-2.9, 3.76, 37.23], [1.79, 4.66, 37.23], [1.79, 2.86, 37.23], [0.49, 3.76, 35.78], [-2.01, 2.46, 35.78], [3.09, 3.76, 35.78], [-2.01, 5.06, 35.78], [-0.11, 1.86, 34.77], [-0.11, 5.66, 34.77], [-0.71, 3.76, 33.73], [1.79, 5.06, 33.73], [-3.31, 3.76, 33.73], [1.79, 2.46, 33.73], [-0.11, 5.66, 32.37], [-0.11, 1.86, 32.37], [2.68, 3.76, 32.26], [0.9, 3.76, 32.26], [-2.01, 4.65, 32.26], [-2.01, 2.87, 32.26], [-3.31, 3.76, 30.82], [1.79, 2.46, 30.82], [-0.71, 3.76, 30.82], [1.79, 5.07, 30.82], [-0.1, 5.66, 30.19], [-0.11, 1.87, 30.19]], "relaxed_positions_A": [[-0.0, 1.9, 6.86], [3.79, 3.8, 8.02], [1.89, 1.9, 8.02], [-1.9, 3.8, 9.17], [0.0, 1.9, 11.76], [0.0, 0.0, 12.92], [1.9, 1.9, 12.92], [-1.9, 3.8, 14.07], [0.0, 1.9, 16.53], [0.0, 0.0, 17.69], [1.9, 1.9, 17.69], [-1.9, 3.8, 18.84], [0.0, 1.9, 21.31], [0.0, 0.0, 22.46], [1.9, 1.9, 22.46], [-1.9, 3.8, 23.61], [0.06, 1.91, 26.16], [3.67, 3.81, 27.33], [-1.84, 5.5, 27.27], [-1.86, 3.8, 28.48], [-0.0, 5.7, 6.86], [-0.01, 3.8, 8.02], [1.89, 5.7, 8.02], [1.89, 3.8, 9.17], [0.0, 5.7, 11.76], [0.0, 3.8, 12.92], [-1.9, 1.9, 12.92], [1.9, 3.8, 14.07], [0.0, 5.7, 16.53], [0.0, 3.8, 17.69], [-1.9, 1.9, 17.69], [1.9, 3.8, 18.84], [0.0, 5.7, 21.31], [0.0, 3.8, 22.46], [-1.9, 1.9, 22.46], [1.9, 3.8, 23.61], [0.06, 5.71, 26.16], [0.28, 3.81, 27.23], [-1.84, 2.12, 27.24], [1.94, 3.79, 28.51], [-0.76, 3.76, 43.52], [1.73, 5.06, 43.52], [-3.37, 3.75, 43.52], [1.73, 2.44, 43.52], [-0.16, 5.65, 42.24], [-0.16, 1.85, 42.24], [2.62, 3.75, 42.16], [0.85, 3.75, 42.16], [-2.06, 4.64, 42.16], [-2.06, 2.87, 42.16], [-3.37, 3.75, 40.69], [1.74, 2.45, 40.69], [-0.75, 3.75, 40.69], [1.74, 5.06, 40.69], [-0.16, 5.65, 39.67], [-0.16, 1.85, 39.67], [3.04, 3.75, 38.66], [-2.06, 5.05, 38.66], [0.44, 3.75, 38.66], [-2.06, 2.45, 38.66], [-0.16, 1.85, 37.21], [-0.16, 5.65, 37.21], [-1.16, 3.75, 37.21], [-2.96, 3.75, 37.21], [1.74, 4.65, 37.21], [1.74, 2.85, 37.21], [0.43, 3.75, 35.76], [-2.06, 2.45, 35.76], [3.04, 3.75, 35.76], [-2.06, 5.05, 35.76], [-0.16, 1.85, 34.74], [-0.16, 5.65, 34.74], [-0.77, 3.75, 33.71], [1.73, 5.04, 33.72], [-3.35, 3.75, 33.72], [1.74, 2.46, 33.72], [-0.16, 5.65, 32.32], [-0.16, 1.85, 32.32], [2.61, 3.75, 32.24], [0.85, 3.75, 32.23], [-2.06, 4.63, 32.24], [-2.06, 2.87, 32.24], [-3.42, 3.75, 30.85], [1.73, 2.39, 30.84], [-0.71, 3.75, 30.83], [1.73, 5.11, 30.83], [-0.16, 5.65, 30.06], [-0.16, 1.86, 30.06]], "largest_force_eV_per_A": 0.016}, "notes_on_the_results": {"warnings": ["r²SCAN all but closes SnO's gap, so its edges are less sure.", "The Fermi level has reached r²SCAN's own valence band, whose carriers hold it back, so the barriers are less sure. The edges are read just behind the relaxed atoms.", "A negative barrier's size isn't reliable, since the edges were corrected after the charge had settled, and the k-mesh misses the band's extremum. It means that there is little or no barrier, and that the other is about the gap."]}, "run_times": ["structure search with the learned potential PET-MAD and D3 (88 atoms): 219 s on 16 vCPUs (AMD EPYC).", "r²SCAN+rVV10 potentials and edges of a bulk crystal in our DFT code (4 atoms): 7 s on 16 vCPUs (Intel Xeon).", "HSE06 band edges of a bulk crystal in our DFT code (4 atoms): 8 s on 16 vCPUs (AMD EPYC).", "r²SCAN+rVV10 relaxation of a slab in our DFT code, 7 runs (40 to 88 atoms): 58 to 314 s each on 16 vCPUs (AMD EPYC, Intel Xeon).", "r²SCAN+rVV10 single point of a slab in our DFT code, 7 runs (40 to 88 atoms): 39 to 279 s each on 16 vCPUs (AMD EPYC, Intel Xeon)."]}